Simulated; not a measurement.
{"series": "Wet etching by F⁻, with 3 further water molecules: Si–CH₂SiH₃, with OH or F on the centre", "what_changes": "the number of F groups on the centre", "about": "These values are gathered from the members' own records, and the series may have further members that aren't given here. A pair of members is compared in the methods that have both. The methods disagree on it if two put it in opposite orders, each by more than any stated margin, and it's otherwise too close to tell if one is within that margin. Signs are counted likewise. A percentage is null where the mean size is within the margin. Agreement between methods doesn't show that they're right.", "quantities": [{"quantity": "the free-energy barrier at 25 °C, in kJ/mol, as the largest rise from the separate reactants, their complex or an intermediate", "methods_and_checks": ["Each cluster is a free molecule, whose name gives the bond that breaks after a dash, or as atoms 1 and 2 of its SMILES, and one step's rate isn't a film's etch rate. The functionals' values are def2-TZVPD single points by PySCF 2.15.1, in SMD water unless another continuum is named, on B3LYP-D4's structures, which a learned potential proposed, and with B3LYP-D4's vibrations. Any CCSD(T) is Psi4 1.11's DLPNO, with MP2's correction to the basis limit and ωB97M-V's solvation. The separate reactants are the cluster alone, and the etchant with its waters, each at 1 mol/L but for water, which is pure. Every method's barrier is along the path whose top is the lowest found by ωB97M-V, though it may start from a minimum beside that path, and every method's highest free energy is on that same path, which needn't be the lowest by the other methods. These calculations missed their check against measurements. ωB97M-V's barriers are 13 kJ/mol (17%) off on average for molecules in water, and order 49 of 53 clearly different pairs rightly, but its differences are about as far off as the measured ones are large. Against films' etch rates it's 27 kJ/mol (30%) off for Si, Ge and their compounds, and 44 (54%) too low for metals' oxides. It orders only 24 of 35 clear pairs of films rightly, and wrongly makes nitride faster than silica in dilute HF, and Ge slower than Si in H₂O₂."], "members": [{"member": "Si(OH)₃–CH₂SiH₃", "note": "Associative.", "ωB97M-V": 136.3, "PBE0-D3(BJ)": 135.0, "r²SCAN-D4": 125.7, "LC-ωPBE-D3(BJ)": 155.9, "CCSD(T)": 136.8, "ωB97M-V in C-PCM": 125.6}, {"member": "Si(OH)₂F–CH₂SiH₃", "note": "Associative.", "ωB97M-V": 143.5, "PBE0-D3(BJ)": 142.0, "r²SCAN-D4": 130.6, "LC-ωPBE-D3(BJ)": 162.8, "CCSD(T)": 144.7, "ωB97M-V in C-PCM": 132.7}, {"member": "Si(OH)F₂–CH₂SiH₃", "note": "Associative.", "ωB97M-V": 137.8, "PBE0-D3(BJ)": 138.8, "r²SCAN-D4": 121.2, "LC-ωPBE-D3(BJ)": 147.1, "CCSD(T)": 148.2, "ωB97M-V in C-PCM": 131.6}, {"member": "SiF₃–CH₂SiH₃", "note": "Associative.", "ωB97M-V": 122.8, "PBE0-D3(BJ)": 116.0, "r²SCAN-D4": 107.2, "LC-ωPBE-D3(BJ)": 121.6, "CCSD(T)": 131.0, "ωB97M-V in C-PCM": 120.0}], "agreement": {"margin": 4.0, "all methods": {"on_each_member's_sign": {"agree": 4, "disagree": 0}, "on_each_pair's_order": {"agree": 4, "disagree": 1, "too_close_to_tell": 1}}, "PBE0-D3(BJ) against ωB97M-V": {"on_each_member's_sign": {"agree": 4, "disagree": 0}, "on_each_pair's_order": {"agree": 4, "disagree": 0, "too_close_to_tell": 2}, "mean_difference": -2.15, "mean_absolute_difference_as_percent_of_the_mean_size": 2.0, "mean_absolute_difference_in_changes_between_members_as_percent_of_their_mean_size": 37.1}, "r²SCAN-D4 against ωB97M-V": {"on_each_member's_sign": {"agree": 4, "disagree": 0}, "on_each_pair's_order": {"agree": 5, "disagree": 0, "too_close_to_tell": 1}, "mean_difference": -13.9, "mean_absolute_difference_as_percent_of_the_mean_size": 10.3, "mean_absolute_difference_in_changes_between_members_as_percent_of_their_mean_size": 32.5}, "LC-ωPBE-D3(BJ) against ωB97M-V": {"on_each_member's_sign": {"agree": 4, "disagree": 0}, "on_each_pair's_order": {"agree": 5, "disagree": 0, "too_close_to_tell": 1}, "mean_difference": 11.7, "mean_absolute_difference_as_percent_of_the_mean_size": 9.1, "mean_absolute_difference_in_changes_between_members_as_percent_of_their_mean_size": 113.8}, "CCSD(T) against ωB97M-V": {"on_each_member's_sign": {"agree": 4, "disagree": 0}, "on_each_pair's_order": {"agree": 4, "disagree": 0, "too_close_to_tell": 2}, "mean_difference": 5.07, "mean_absolute_difference_as_percent_of_the_mean_size": 3.8, "mean_absolute_difference_in_changes_between_members_as_percent_of_their_mean_size": 57.7}, "ωB97M-V in C-PCM against ωB97M-V": {"on_each_member's_sign": {"agree": 4, "disagree": 0}, "on_each_pair's_order": {"agree": 4, "disagree": 0, "too_close_to_tell": 2}, "mean_difference": -7.63, "mean_absolute_difference_as_percent_of_the_mean_size": 5.6, "mean_absolute_difference_in_changes_between_members_as_percent_of_their_mean_size": 44.8}}}, {"quantity": "the path's highest free energy above the separate reactants at 25 °C, in kJ/mol", "methods_and_checks": ["Each cluster is a free molecule, whose name gives the bond that breaks after a dash, or as atoms 1 and 2 of its SMILES, and one step's rate isn't a film's etch rate. The functionals' values are def2-TZVPD single points by PySCF 2.15.1, in SMD water unless another continuum is named, on B3LYP-D4's structures, which a learned potential proposed, and with B3LYP-D4's vibrations. Any CCSD(T) is Psi4 1.11's DLPNO, with MP2's correction to the basis limit and ωB97M-V's solvation. The separate reactants are the cluster alone, and the etchant with its waters, each at 1 mol/L but for water, which is pure. Every method's barrier is along the path whose top is the lowest found by ωB97M-V, though it may start from a minimum beside that path, and every method's highest free energy is on that same path, which needn't be the lowest by the other methods. These calculations missed their check against measurements. ωB97M-V's barriers are 13 kJ/mol (17%) off on average for molecules in water, and order 49 of 53 clearly different pairs rightly, but its differences are about as far off as the measured ones are large. Against films' etch rates it's 27 kJ/mol (30%) off for Si, Ge and their compounds, and 44 (54%) too low for metals' oxides. It orders only 24 of 35 clear pairs of films rightly, and wrongly makes nitride faster than silica in dilute HF, and Ge slower than Si in H₂O₂."], "members": [{"member": "Si(OH)₃–CH₂SiH₃", "ωB97M-V": 136.3, "PBE0-D3(BJ)": 135.0, "r²SCAN-D4": 125.7, "LC-ωPBE-D3(BJ)": 155.9, "CCSD(T)": 136.8, "ωB97M-V in C-PCM": 125.6}, {"member": "Si(OH)₂F–CH₂SiH₃", "ωB97M-V": 143.5, "PBE0-D3(BJ)": 142.0, "r²SCAN-D4": 130.6, "LC-ωPBE-D3(BJ)": 162.8, "CCSD(T)": 144.7, "ωB97M-V in C-PCM": 132.7}, {"member": "Si(OH)F₂–CH₂SiH₃", "ωB97M-V": 137.8, "PBE0-D3(BJ)": 138.8, "r²SCAN-D4": 121.2, "LC-ωPBE-D3(BJ)": 147.1, "CCSD(T)": 148.2, "ωB97M-V in C-PCM": 128.3}, {"member": "SiF₃–CH₂SiH₃", "ωB97M-V": 110.7, "PBE0-D3(BJ)": 112.6, "r²SCAN-D4": 95.3, "LC-ωPBE-D3(BJ)": 117.8, "CCSD(T)": 122.2, "ωB97M-V in C-PCM": 103.7}], "agreement": {"margin": 4.0, "all methods": {"on_each_member's_sign": {"agree": 4, "disagree": 0}, "on_each_pair's_order": {"agree": 4, "disagree": 1, "too_close_to_tell": 1}}, "PBE0-D3(BJ) against ωB97M-V": {"on_each_member's_sign": {"agree": 4, "disagree": 0}, "on_each_pair's_order": {"agree": 4, "disagree": 0, "too_close_to_tell": 2}, "mean_difference": 0.025, "mean_absolute_difference_as_percent_of_the_mean_size": 1.1, "mean_absolute_difference_in_changes_between_members_as_percent_of_their_mean_size": 12.5}, "r²SCAN-D4 against ωB97M-V": {"on_each_member's_sign": {"agree": 4, "disagree": 0}, "on_each_pair's_order": {"agree": 5, "disagree": 0, "too_close_to_tell": 1}, "mean_difference": -13.9, "mean_absolute_difference_as_percent_of_the_mean_size": 10.5, "mean_absolute_difference_in_changes_between_members_as_percent_of_their_mean_size": 20.5}, "LC-ωPBE-D3(BJ) against ωB97M-V": {"on_each_member's_sign": {"agree": 4, "disagree": 0}, "on_each_pair's_order": {"agree": 5, "disagree": 0, "too_close_to_tell": 1}, "mean_difference": 13.8, "mean_absolute_difference_as_percent_of_the_mean_size": 10.5, "mean_absolute_difference_in_changes_between_members_as_percent_of_their_mean_size": 47.5}, "CCSD(T) against ωB97M-V": {"on_each_member's_sign": {"agree": 4, "disagree": 0}, "on_each_pair's_order": {"agree": 4, "disagree": 0, "too_close_to_tell": 2}, "mean_difference": 5.9, "mean_absolute_difference_as_percent_of_the_mean_size": 4.5, "mean_absolute_difference_in_changes_between_members_as_percent_of_their_mean_size": 42.2}, "ωB97M-V in C-PCM against ωB97M-V": {"on_each_member's_sign": {"agree": 4, "disagree": 0}, "on_each_pair's_order": {"agree": 5, "disagree": 0, "too_close_to_tell": 1}, "mean_difference": -9.5, "mean_absolute_difference_as_percent_of_the_mean_size": 7.2, "mean_absolute_difference_in_changes_between_members_as_percent_of_their_mean_size": 12.6}}}]}